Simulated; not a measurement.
{"formula": "IrNb3Te6", "space_group": "P6_322", "property": "orbital make-up of the electronic states", "method": {"name": "r²SCAN, with Löwdin's projections of the states", "program": "our DFT code", "known_error": "In our tests on 61 crystals, our DFT code and VASP agreed within 0.05 eV on a centre and 1 point on a share nine times in ten, but another choice of orbitals often changes a share by 10 to 60% of itself, and typically moves a centre by 0.1 eV, or by 0.3 for an early metal's d and 0.7 for a metal's p."}, "notes": ["Our DFT code projects the states on free atoms' orbitals, made orthogonal by Löwdin's method, and our own script averages over energy, so counts and shares are approximate.", "A shell's centre is the mean energy of the middle 80% of its filled states, over all its element's atoms, and its marks are the means around their 10% and 90% points. Its count includes its share of the bonds, so a formally empty shell has one too.", "Energies are from the Fermi level, and states are counted down to −12 eV, or −17 for Nb 4d, Te 5s and Te 5p. A shell may have gaps between its marks, so its centre is a mean and needn't be a level. Weight in a distant band can pull a mark far out, and the centre too.", "Densities of states are of both spins, and are converged to about 5%, except beside narrow peaks and in dips. Those at the Fermi level are averaged over about 0.1 eV, so beside a steep edge they take in its tail.", "The rest of the states lies in shells that aren't named, such as most elements' outer s, or in no orbital, as between the atoms. Most metals' empty p shells aren't projected on, so their neighbours' counts and shares take in part of that weight.", "These states are calculated without spin–orbit coupling, which would split Ir 5d and Te 5p."], "structure": {"cell": {"a": 6.51, "c": 13.221}, "sites": [["Ir", "2c", "1/3", "2/3", 0.25], ["Nb", "2a", 0, 0, 0], ["Nb", "4f", "1/3", "2/3", 0.0031], ["Te", "12i", 0.009, 0.3347, 0.8653]], "relaxed_in": "r²SCAN", "starting_structure": "a guess, made by putting other elements into a known structure and scaling its cell"}, "values": {"filled_shells": {"Ir 5d": {"electrons_per_atom": 8.1, "centre_eV": -3.36, "lower_mark_eV": -5.6, "upper_mark_eV": -1.2}, "Nb 4d": {"electrons_per_atom": 4.4, "centre_eV": -2.61, "lower_mark_eV": -7.1, "upper_mark_eV": -0.6}, "Te 5s": {"electrons_per_atom": 1.7, "centre_eV": -12.16, "lower_mark_eV": -13.1, "upper_mark_eV": -8.7}, "Te 5p": {"electrons_per_atom": 4.1, "centre_eV": -3.91, "lower_mark_eV": -6.1, "upper_mark_eV": -1.6}}, "states_at_the_fermi_level_per_eV_per_atom": 0.5, "mean_states_per_eV_per_atom_in_ranges_from_the_fermi_level": {"−1.5 to 0 eV": 0.54, "−0.3 to 0 eV": 0.51, "0 to 0.3 eV": 0.63, "0 to 1.5 eV": 0.56}, "shares_at_the_fermi_level_percent": {"Nb 4d": 52, "Te 5p": 22, "Ir 5d": 17, "Te 5s": 4, "the rest": 4}, "states_at_the_fermi_level_per_eV_per_atom_of_its_element": {"Ir 5d": 0.84, "Nb 4d": 0.88, "Te 5s": 0.037, "Te 5p": 0.19}}, "ground_state": {"method": "r²SCAN", "program": "our DFT code", "energy_above_hull_meV_per_atom": 137, "magnetic_order": "none"}, "notes_on_the_results": {"notes": ["Within 1.5 eV of the Fermi level the density of states, per eV and atom and averaged over about 0.1 eV, is highest (1.73) at +1.45 eV. Within 1.5 eV of the Fermi level it is lowest (0.13) at +0.95 eV."]}, "run_times": {"this_property": ["Our DFT code, r²SCAN single point with density of states (20 atoms, 147 k-points, 720-point k-mesh for the density of states): 1.8 min on 16 vCPUs (Intel Xeon)."]}}